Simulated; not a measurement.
{"series": "Reactions at a model of a methyl (a low-k SiOCH, as Si(CH3)(OSiH3)3), at its Si–CH3: oxidative addition", "what_changes": "the molecule", "about": "These values are gathered from the members' own records, and the series may have further members that aren't given here. A pair of members is compared in the methods that have both. The methods disagree on it if two put it in opposite orders, each by more than any stated margin, and it's otherwise too close to tell if one is within that margin. Signs are counted likewise. A percentage is null where the mean size is within the margin. Agreement between methods doesn't show that they're right.", "quantities": [{"quantity": "the reaction's enthalpy at 298 K, in kJ/mol", "methods_and_checks": ["Single points in def2-TZVPD in PySCF, on ωB97X-D3(BJ) structures (or in a few cases ωB97X-V's) that the learned potential OrbMol-v2 proposed, with harmonic thermal terms. Each is one reaction of free molecules in the gas, which was listed by rule, and the pair may react faster in another way. Against measurements on small molecules, ωB97M-V missed three of our five marks. Its reaction enthalpies are off by 7 kJ/mol on average (8%) in 27 cases with no transition metal, which passed, and by 20 (24%) in 14 with one, which missed. Its 16 rates of abstraction are off threefold on average, which passed. Its 12 other rates are off twentyfold, and their changes between like cases by 106%, which missed. The worst are its only two of transition metals: Ti(NMe2)4 with NH3 is ten million times too slow, for no known reason, and Fe(CO)4 with H2, which changes spin, 20,000 times too fast. Its 20 activation energies are off by 7 kJ/mol (42%), which missed. In that order CCSD(T), which lacks that Ti case, is off by 6%, 16%, elevenfold, eightfold and 21%. Four more cases have no calculated rate. Nearly all the rates are of silanes and germanes, and none is of Mo, W, Ru, Rh or Ir, nor of an exchange between centres, a silylation, an addition to an oxo or a transfer of O. The second reactant is a small molecule that stands for one site of a surface, and its other groups only cap the bonds that would go on into the solid. It's free in the gas, so it lacks the solid's stiffness, crowding and neighbouring sites, and a cap that bends round and binds can set a value or a trend. Each molecule is taken as a monomer, though some dimerise, as many of Al's do. No site's model was checked against a measurement on a surface. So a small difference between two sites may be chance."], "members": [{"member": "Mo(CO)5 + Si(CH3)(OSiH3)3 → Mo(Si(OSiH3)3)(CH3)(CO)5", "note": "Mo(CO)5 is a fragment of the precursor Mo(CO)6, and the cost of making it is left out.", "ωB97M-V": 44.2, "PW6B95-D3(BJ)": 59.9, "PBE0-D3(BJ)": 56.3, "r²SCAN-D4": 61.7}, {"member": "Mo(MeCp)(CO)(NO) + Si(CH3)(OSiH3)3 → Mo(Si(OSiH3)3)(MeCp)(CH3)(CO)(NO) (MeCp is methylcyclopentadienyl, C6H7)", "note": "Mo(MeCp)(CO)(NO) is a fragment of the precursor Mo(MeCp)(CO)2(NO), and the cost of making it is left out. Its own record has doubts.", "ωB97M-V": -68.2, "PW6B95-D3(BJ)": -66.6, "PBE0-D3(BJ)": -73.3, "r²SCAN-D4": -71.7}, {"member": "Mo(cyclo[CH2CHCHCHCHCHCH])(CO)2 + Si(CH3)(OSiH3)3 → Mo(cyclo[CH2CHCHCHCHCHCH])(Si(OSiH3)3)(CH3)(CO)2", "note": "Mo(cyclo[CH2CHCHCHCHCHCH])(CO)2 is a fragment of the precursor Mo(cyclo[CH2CHCHCHCHCHCH])(CO)3, and the cost of making it is left out. Its own record has doubts.", "ωB97M-V": -29.0, "PW6B95-D3(BJ)": -24.9, "PBE0-D3(BJ)": -24.7, "r²SCAN-D4": -19.5}, {"member": "MoCp2 + Si(CH3)(OSiH3)3 → Mo(Si(OSiH3)3)(CH3)Cp2 (Cp is cyclopentadienyl, C5H5) (MoCp2 as a triplet)", "note": "MoCp2 is a fragment of the precursor MoH2Cp2, and the cost of making it is left out. Its own record has doubts.", "ωB97M-V": -53.8, "PW6B95-D3(BJ)": -75.1, "PBE0-D3(BJ)": -58.3, "r²SCAN-D4": -55.3}, {"member": "Ru(C2H5)Cp(CO) + Si(CH3)(OSiH3)3 → Ru(Si(OSiH3)3)(C2H5)(CH3)Cp(CO) (Cp is cyclopentadienyl, C5H5)", "note": "Ru(C2H5)Cp(CO) is a fragment of the precursor Ru(C2H5)Cp(CO)2, and the cost of making it is left out. Its own record has doubts.", "ωB97M-V": 3.4, "PW6B95-D3(BJ)": 7.1, "PBE0-D3(BJ)": 2.9, "r²SCAN-D4": 0.3}, {"member": "Ru(chd)(CO)2 + Si(CH3)(OSiH3)3 → Ru(Si(OSiH3)3)(CH3)(chd)(CO)2 (chd is 1,3-cyclohexadiene, C6H8)", "note": "Ru(chd)(CO)2 is a fragment of the precursor Ru(chd)(CO)3, and the cost of making it is left out.", "ωB97M-V": -15.1, "PW6B95-D3(BJ)": 0.2, "PBE0-D3(BJ)": -6.4, "r²SCAN-D4": -1.5}, {"member": "Ru(dmbd)(CO)2 + Si(CH3)(OSiH3)3 → Ru(Si(OSiH3)3)(dmbd)(CH3)(CO)2 (dmbd is 2,3-dimethylbutadiene, C6H10)", "note": "Ru(dmbd)(CO)2 is a fragment of the precursor Ru(dmbd)(CO)3, and the cost of making it is left out. Its own record has doubts.", "ωB97M-V": -29.2, "PW6B95-D3(BJ)": -16.7, "PBE0-D3(BJ)": -22.2, "r²SCAN-D4": -16.9}, {"member": "Ru(tmm)(CO)2 + Si(CH3)(OSiH3)3 → Ru(Si(OSiH3)3)(CH3)(tmm)(CO)2 (tmm is trimethylenemethane, C4H6)", "note": "Ru(tmm)(CO)2 is a fragment of the precursor Ru(tmm)(CO)3, and the cost of making it is left out. The pair has a bound form at -133 kJ/mol in ωB97M-V, far under both the free reactants and the products. Unless only a cap holds that, the molecule may stay on the site instead, or react in another way. Its own record has other doubts.", "ωB97M-V": -13.5, "PW6B95-D3(BJ)": -4.1, "PBE0-D3(BJ)": -14.5, "r²SCAN-D4": -12.4}], "agreement": {"margin": 4.0, "all methods": {"on_each_member's_sign": {"agree": 6, "disagree": 0, "too_close_to_tell": 2}, "on_each_pair's_order": {"agree": 24, "disagree": 1, "too_close_to_tell": 3}}, "PW6B95-D3(BJ) against ωB97M-V": {"on_each_member's_sign": {"agree": 6, "disagree": 0, "too_close_to_tell": 2}, "on_each_pair's_order": {"agree": 25, "disagree": 1, "too_close_to_tell": 2}, "mean_difference": 5.13, "mean_absolute_difference_as_percent_of_the_mean_size": 32.6, "mean_absolute_difference_in_changes_between_members_as_percent_of_their_mean_size": 31.7}, "PBE0-D3(BJ) against ωB97M-V": {"on_each_member's_sign": {"agree": 7, "disagree": 0, "too_close_to_tell": 1}, "on_each_pair's_order": {"agree": 26, "disagree": 0, "too_close_to_tell": 2}, "mean_difference": 2.62, "mean_absolute_difference_as_percent_of_the_mean_size": 16.8, "mean_absolute_difference_in_changes_between_members_as_percent_of_their_mean_size": 19.0}, "r²SCAN-D4 against ωB97M-V": {"on_each_member's_sign": {"agree": 6, "disagree": 0, "too_close_to_tell": 2}, "on_each_pair's_order": {"agree": 25, "disagree": 0, "too_close_to_tell": 3}, "mean_difference": 5.74, "mean_absolute_difference_as_percent_of_the_mean_size": 24.2, "mean_absolute_difference_in_changes_between_members_as_percent_of_their_mean_size": 24.7}}}, {"quantity": "the enthalpy of the fastest path's highest saddle over the free reactants at 298 K, in kJ/mol", "methods_and_checks": ["Single points in def2-TZVPD in PySCF, on ωB97X-D3(BJ) structures (or in a few cases ωB97X-V's) that the learned potential OrbMol-v2 proposed, with harmonic thermal terms. Each is one reaction of free molecules in the gas, which was listed by rule, and the pair may react faster in another way. Against measurements on small molecules, ωB97M-V missed three of our five marks. Its reaction enthalpies are off by 7 kJ/mol on average (8%) in 27 cases with no transition metal, which passed, and by 20 (24%) in 14 with one, which missed. Its 16 rates of abstraction are off threefold on average, which passed. Its 12 other rates are off twentyfold, and their changes between like cases by 106%, which missed. The worst are its only two of transition metals: Ti(NMe2)4 with NH3 is ten million times too slow, for no known reason, and Fe(CO)4 with H2, which changes spin, 20,000 times too fast. Its 20 activation energies are off by 7 kJ/mol (42%), which missed. In that order CCSD(T), which lacks that Ti case, is off by 6%, 16%, elevenfold, eightfold and 21%. Four more cases have no calculated rate. Nearly all the rates are of silanes and germanes, and none is of Mo, W, Ru, Rh or Ir, nor of an exchange between centres, a silylation, an addition to an oxo or a transfer of O. The second reactant is a small molecule that stands for one site of a surface, and its other groups only cap the bonds that would go on into the solid. It's free in the gas, so it lacks the solid's stiffness, crowding and neighbouring sites, and a cap that bends round and binds can set a value or a trend. Each molecule is taken as a monomer, though some dimerise, as many of Al's do. No site's model was checked against a measurement on a surface. So a small difference between two sites may be chance."], "members": [{"member": "Mo(MeCp)(CO)(NO) + Si(CH3)(OSiH3)3 → Mo(Si(OSiH3)3)(MeCp)(CH3)(CO)(NO) (MeCp is methylcyclopentadienyl, C6H7)", "note": "Mo(MeCp)(CO)(NO) is a fragment of the precursor Mo(MeCp)(CO)2(NO), and the cost of making it is left out. Its own record has doubts.", "ωB97M-V": -12.7, "PW6B95-D3(BJ)": -16.9, "PBE0-D3(BJ)": -15.5, "r²SCAN-D4": -10.8}, {"member": "Mo(cyclo[CH2CHCHCHCHCHCH])(CO)2 + Si(CH3)(OSiH3)3 → Mo(cyclo[CH2CHCHCHCHCHCH])(Si(OSiH3)3)(CH3)(CO)2", "note": "Mo(cyclo[CH2CHCHCHCHCHCH])(CO)2 is a fragment of the precursor Mo(cyclo[CH2CHCHCHCHCHCH])(CO)3, and the cost of making it is left out. Its own record has doubts.", "ωB97M-V": 11.4, "PW6B95-D3(BJ)": 3.6, "PBE0-D3(BJ)": 8.0, "r²SCAN-D4": 14.7}, {"member": "MoCp2 + Si(CH3)(OSiH3)3 → Mo(Si(OSiH3)3)(CH3)Cp2 (Cp is cyclopentadienyl, C5H5) (MoCp2 as a triplet)", "note": "MoCp2 is a fragment of the precursor MoH2Cp2, and the cost of making it is left out. Its own record has doubts.", "ωB97M-V": 48.5, "PW6B95-D3(BJ)": 23.9, "PBE0-D3(BJ)": 42.1, "r²SCAN-D4": 46.1}, {"member": "Ru(C2H5)Cp(CO) + Si(CH3)(OSiH3)3 → Ru(Si(OSiH3)3)(C2H5)(CH3)Cp(CO) (Cp is cyclopentadienyl, C5H5)", "note": "Ru(C2H5)Cp(CO) is a fragment of the precursor Ru(C2H5)Cp(CO)2, and the cost of making it is left out. Its own record has doubts.", "ωB97M-V": 64.0, "PW6B95-D3(BJ)": 62.0, "PBE0-D3(BJ)": 63.3, "r²SCAN-D4": 63.9}, {"member": "Ru(chd)(CO)2 + Si(CH3)(OSiH3)3 → Ru(Si(OSiH3)3)(CH3)(chd)(CO)2 (chd is 1,3-cyclohexadiene, C6H8)", "note": "Ru(chd)(CO)2 is a fragment of the precursor Ru(chd)(CO)3, and the cost of making it is left out.", "ωB97M-V": 29.8, "PW6B95-D3(BJ)": 34.1, "PBE0-D3(BJ)": 33.6, "r²SCAN-D4": 38.1}, {"member": "Ru(dmbd)(CO)2 + Si(CH3)(OSiH3)3 → Ru(Si(OSiH3)3)(dmbd)(CH3)(CO)2 (dmbd is 2,3-dimethylbutadiene, C6H10)", "note": "Ru(dmbd)(CO)2 is a fragment of the precursor Ru(dmbd)(CO)3, and the cost of making it is left out. Its own record has doubts.", "ωB97M-V": 25.4, "PW6B95-D3(BJ)": 27.2, "PBE0-D3(BJ)": 30.8, "r²SCAN-D4": 35.3}, {"member": "Ru(tmm)(CO)2 + Si(CH3)(OSiH3)3 → Ru(Si(OSiH3)3)(CH3)(tmm)(CO)2 (tmm is trimethylenemethane, C4H6)", "note": "Ru(tmm)(CO)2 is a fragment of the precursor Ru(tmm)(CO)3, and the cost of making it is left out. Its own record has doubts.", "ωB97M-V": 23.5, "PW6B95-D3(BJ)": 26.2, "PBE0-D3(BJ)": 25.7, "r²SCAN-D4": 30.3}], "agreement": {"margin": 4.0, "all methods": {"on_each_member's_sign": {"agree": 6, "disagree": 0, "too_close_to_tell": 1}, "on_each_pair's_order": {"agree": 16, "disagree": 1, "too_close_to_tell": 4}}, "PW6B95-D3(BJ) against ωB97M-V": {"on_each_member's_sign": {"agree": 6, "disagree": 0, "too_close_to_tell": 1}, "on_each_pair's_order": {"agree": 17, "disagree": 1, "too_close_to_tell": 3}, "mean_difference": -4.26, "mean_absolute_difference_as_percent_of_the_mean_size": 22.0, "mean_absolute_difference_in_changes_between_members_as_percent_of_their_mean_size": 36.6}, "PBE0-D3(BJ) against ωB97M-V": {"on_each_member's_sign": {"agree": 7, "disagree": 0}, "on_each_pair's_order": {"agree": 19, "disagree": 0, "too_close_to_tell": 2}, "mean_difference": -0.271, "mean_absolute_difference_as_percent_of_the_mean_size": 11.5, "mean_absolute_difference_in_changes_between_members_as_percent_of_their_mean_size": 17.6}, "r²SCAN-D4 against ωB97M-V": {"on_each_member's_sign": {"agree": 7, "disagree": 0}, "on_each_pair's_order": {"agree": 19, "disagree": 0, "too_close_to_tell": 2}, "mean_difference": 3.96, "mean_absolute_difference_as_percent_of_the_mean_size": 15.2, "mean_absolute_difference_in_changes_between_members_as_percent_of_their_mean_size": 18.9}}}]}